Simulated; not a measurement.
{"formula": "La6TcBr10", "space_group": "P-1", "property": "a calculation that gave no result", "of": {"calculation": "a fit to the energies of spin orders", "settings": {"transition": "Néel"}}, "method": {"name": "a fit to the energies of spin orders, for the crystal as relaxed in r²SCAN+rVV10", "program": "The DFT code for the ground state"}, "notes": ["The remaining notes are on the crystal's structure and ground state.", "r²SCAN+rVV10 can choose the wrong magnetic order, or give one to a crystal that really has none."], "caution": "The crystal's structure or ground state is in some doubt; see the notes after the results.", "structure": {"cell": {"a": 7.716, "b": 9.513, "c": 9.613, "alpha": 111.59, "beta": 108.01, "gamma": 97.4}, "sites": [["La", "2i", 0.0111, 0.8871, 0.6851], ["La", "2i", 0.1286, 0.7521, 0.0443], ["La", "2i", 0.3783, 0.1982, 0.1527], ["Tc", "1a", 0, 0, 0], ["Br", "2i", 0.1024, 0.8365, 0.3724], ["Br", "2i", 0.1822, 0.6247, 0.723], ["Br", "2i", 0.266, 0.4593, 0.0727], ["Br", "2i", 0.3935, 0.291, 0.4865], ["Br", "2i", 0.4426, 0.0761, 0.8233]], "relaxed_in": "r²SCAN+rVV10", "starting_structure": "a guess, made by putting other elements into another crystal's structure, and relaxing or resizing it with learned potentials"}, "ground_state": {"method": "r²SCAN+rVV10", "program": "dft", "energy_above_hull_meV_per_atom": 0, "magnetic_order": "antiferromagnetic"}, "notes_on_the_results": {"notes": ["The calculation in r²SCAN+rVV10 gave no ordering temperature. The couplings were to be fitted to the energies of collinear orders. 15 runs were made, in cells of up to 34 atoms, of which 13 are left out, for moments that changed their sizes or directions. The k-meshes have 18 to 36 points. That leaves too few to fix the couplings, so there are no values. Spins that turn over or change size with their order don't follow a Heisenberg model.", "The remaining notes are on the crystal's structure and ground state.", "Where a spin is spread over several atoms, as here, the gap in r²SCAN+rVV10 was typically about half of HSE06's in our tests."]}, "run_times": {"this_calculation": ["r²SCAN+rVV10 single point, 15 runs (spin-polarised): from 15 s (17 atoms, 36 k-points) to 66 s (34 atoms, 18 k-points) on 16 vCPUs, summing to 7.4 min."]}}